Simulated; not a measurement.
{"series": "Single impacts of H at 25 eV on Si(100)-(2×1), with one Br on each dimer atom, along the normal", "what_changes": "the aim", "about": "These values are gathered from the members' own records, and the series may have further members that aren't given here. A pair of members is compared in the methods that have both. The methods disagree on it if two put it in opposite orders, each by more than any stated margin, and it's otherwise too close to tell if one is within that margin. Signs are counted likewise. A percentage is null where the mean size is within the margin. Agreement between methods doesn't show that they're right.", "quantities": [{"quantity": "the greatest kinetic energy of any of the slab's atoms, in eV", "methods_and_checks": ["Each value is from one trajectory of a neutral atom into a slab at rest, by Born–Oppenheimer dynamics in VASP in the functional that is named. It hasn't been checked against measurements."], "members": [{"member": "a point 0.1 Å from the highest Si atom", "note": "Its own record lists a doubt.", "r²SCAN": 1.77}, {"member": "point 1 of an evenly scattered sequence", "note": "Its own record lists a doubt.", "r²SCAN": 0.18}]}, {"quantity": "the potential energy at the step with the greatest force on the projectile, in eV", "methods_and_checks": ["Single points in VASP on structures from one r²SCAN trajectory for each member, counted from the slab at rest and the projectile far away. All the methods share those structures, and what an impact leaves is partly chance, so their agreement doesn't make a jump between members a trend. No such energy has been checked against a measurement."], "members": [{"member": "a point 0.1 Å from the highest Si atom", "note": "Its own record lists a doubt.", "r²SCAN": 16.85, "r²SCAN+rVV10": 16.83, "PBEsol": 16.65, "RPBE": 17.0}, {"member": "point 1 of an evenly scattered sequence", "note": "Its own record lists a doubt.", "r²SCAN": 4.39, "r²SCAN+rVV10": 4.34, "PBEsol": 4.09, "RPBE": 4.52}], "agreement": {"margin": 0.2, "all methods": {"on_each_member's_sign": {"agree": 2, "disagree": 0}, "on_each_pair's_order": {"agree": 1, "disagree": 0}}, "r²SCAN+rVV10 against r²SCAN": {"on_each_member's_sign": {"agree": 2, "disagree": 0}, "on_each_pair's_order": {"agree": 1, "disagree": 0}, "mean_difference": -0.035, "mean_absolute_difference_as_percent_of_the_mean_size": 0.3, "mean_absolute_difference_in_changes_between_members_as_percent_of_their_mean_size": 0.2}, "PBEsol against r²SCAN": {"on_each_member's_sign": {"agree": 2, "disagree": 0}, "on_each_pair's_order": {"agree": 1, "disagree": 0}, "mean_difference": -0.25, "mean_absolute_difference_as_percent_of_the_mean_size": 2.4, "mean_absolute_difference_in_changes_between_members_as_percent_of_their_mean_size": 0.8}, "RPBE against r²SCAN": {"on_each_member's_sign": {"agree": 2, "disagree": 0}, "on_each_pair's_order": {"agree": 1, "disagree": 0}, "mean_difference": 0.14, "mean_absolute_difference_as_percent_of_the_mean_size": 1.3, "mean_absolute_difference_in_changes_between_members_as_percent_of_their_mean_size": 0.2}}}]}